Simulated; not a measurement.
{"formula": "K5BaNbP4", "space_group": "Cc", "property": "band gap", "method": {"name": "HSE06, without phonons or spin–orbit coupling, but for the values that name the coupling", "program": "dft", "known_error": "In our tests on 150 semiconductors to which it gave 1 to 4 eV, HSE06 missed the measured gap by 0.3 eV on average, and was up to about 1 eV too narrow in ionic ones."}, "notes": ["Coordinates of k are in the reciprocal axes of the conventional cell."], "structure": {"cell": {"a": 10.098, "b": 17.584, "c": 7.905, "beta": 91.39}, "sites": [["K", "4a", 0, 0.0294, 0], ["K", "4a", 0.0076, 0.3616, 0.3249], ["K", "4a", 0.228, 0.4298, 0.7955], ["K", "4a", 0.2899, 0.0693, 0.338], ["K", "4a", 0.2964, 0.266, 0.5007], ["Ba", "4a", 0.2029, 0.2344, 0.0084], ["Nb", "4a", 0.0048, 0.1669, 0.6085], ["P", "4a", 0.0014, 0.2971, 0.7114], ["P", "4a", 0.0092, 0.1714, 0.3045], ["P", "4a", 0.1991, 0.1041, 0.7205], ["P", "4a", 0.3043, 0.396, 0.1913]], "relaxed_in": "r²SCAN+rVV10", "starting_structure": "a guess, made by putting other elements into another crystal's structure, and relaxing or resizing it with learned potentials"}, "values": {"band_gap_eV": 1.83, "gap_type": "indirect", "valence_top_at": "Γ", "conduction_bottom_at": "zone-boundary point k = (0, 1, 0)", "least_direct_gap_eV": 1.91, "least_direct_gap_at": "zone-boundary point k = (0, 1, 0)", "band_gap_with_spin_orbit_eV": 1.82}, "ground_state": {"method": "r²SCAN+rVV10", "program": "dft", "energy_above_hull_meV_per_atom": 0, "band_gap_eV": 1.37, "magnetic_order": "none"}, "notes_on_the_results": {"notes": ["The gap with spin–orbit coupling is HSE06's, less the 0.01 eV that the coupling takes from the gap in r²SCAN on this structure."]}, "run_times": {"this_property": ["HSE06 single point with band energies (22 atoms, 3×3×3 k-mesh, bands at 5 k-points): 48 s on 32 vCPUs (Intel Xeon).", "r²SCAN single point (22 atoms, 16 k-points): 24 s on 4 vCPUs (Intel Xeon).", "r²SCAN single point (22 atoms, 64 k-points): 8 s on 16 vCPUs (AMD EPYC).", "r²SCAN single point with band energies, 2 runs (22 atoms, 16 k-points): 23 s (bands at 46 k-points) and 26 s (bands at 11 k-points) on 16 vCPUs (Intel Xeon).", "r²SCAN+SOC single point with band energies (22 atoms, 16 k-points, with a search for the band edges over many further k-points): 3.8 min on 16 vCPUs (Intel Xeon).", "Together these used 1.7 vCPU-hours.", "Of these, the runs added for a study of the band edges with spin–orbit coupling (methods run: r²SCAN, r²SCAN+SOC) used 78 vCPU-minutes.", "A calculation may also rest on runs that weren't added for it."]}}